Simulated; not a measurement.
{"formula": "Cs2PaS3", "space_group": "C2/m", "property": "magnetic ordering temperature, exchange couplings and magnons", "method": {"name": "r²SCAN linear response, with a classical Monte Carlo", "program": "The DFT code and UppASD 6.0.2", "known_error": "Our tests had too few crystals with such spins to give its error."}, "notes": ["The spins are turned slightly, with all the electrons free to relax, and the energy is mapped on E = −Σ J e·e over pairs of unit vectors, so a positive J favours parallel spins.", "The response is on a k-mesh of 84 points, with 132 empty bands and a smearing of 0.05 eV.", "The Curie–Weiss temperature is much rougher than an ordering temperature, and can have the wrong sign where couplings compete.", "With the same couplings, quantum spins S would have mean-field and Curie–Weiss temperatures (S + 1)/S times as large as these classical ones.", "The remaining notes are on the crystal's structure and ground state.", "Few compounds of Pa have been made, so a missing competing phase is likelier than usual.", "A partly filled 5f shell has several states in r²SCAN, and a calculation can end in one that is up to 0.1 eV per atom above the lowest, with another gap and another ranking of the magnetic orders.", "r²SCAN puts the filled 5f levels of protactinium too high and the empty ones too low, so the real gap may be much wider than r²SCAN's.", "With spin–orbit coupling a gap in r²SCAN+rVV10 is usually too narrow, so it needn't be nearer the real one than the gap without.", "r²SCAN+rVV10 can choose the wrong magnetic order, or give one to a crystal that really has none."], "caution": "Some of these results are doubtful; see the notes after them.", "values": {"neel_temperature_K": null}, "structure": {"cell": {"a": 7.557, "b": 13.015, "c": 8.425, "beta": 107.54}, "sites": [["Cs", "2a", 0, 0, 0], ["Cs", "2d", 0, 0.5, 0.5], ["Cs", "4g", 0, 0.3518, 0], ["Pa", "4h", 0, 0.1679, 0.5], ["S", "4i", 0.1717, 0, 0.6871], ["S", "8j", 0.2355, 0.1974, 0.305]], "relaxed_in": "r²SCAN+rVV10", "starting_structure": "a guess, made by putting other elements into another crystal's structure, and relaxing or resizing it with learned potentials"}, "ground_state": {"method": "r²SCAN+rVV10", "program": "dft", "energy_above_hull_meV_per_atom": 0, "magnetic_order": "antiferromagnetic"}, "notes_on_the_results": {"notes": ["Because of the f moments of Pa, none of the figures below is given as a value.", "In this calculation it is an insulator. Its spins are Pa 1.00 μB, with what they induce around them. Spin–orbit coupling is left out, and the functional describes the f moments of Pa badly, so what follows may be far from the truth.", "The chief couplings in meV, each with the first atom's number of such neighbours and how their spins lie: Pa–Pa −0.52 (2 at 4.34 Å, opposed), −0.71 (1 at 4.37 Å, opposed), −0.01 (2 at 7.56 Å, parallel).", "All of one atom's couplings add up to: Pa +1.74 meV. In such a sum each counts as positive where it favours this order. The model fades them out between 7 and 14 Å, and each sum is of the faded ones, though the chief couplings are given whole. In the model, parallel spins lie 1.8 meV per spin above this order, with the structure held.", "In the model this order is stable against every small turn, so no spiral, canting or other order lies lower.", "In a classical Monte Carlo (UppASD) it orders at 2.8 K, against 6.7 K in mean field. In one direction its order has next to no stiffness, since its layers or chains are hardly coupled or since couplings cancel, and a lone layer or chain of such spins never quite orders. So the Monte Carlo's figure is only an estimate: the temperature at which the order spreads across the finite sample that was simulated, or across one of its layers. Whether and where the real crystal orders would depend on its anisotropy and on quantum fluctuations, which are left out. The Curie–Weiss temperature is −6.8 K for these classical spins.", "Magnons, by UppASD's linear spin-wave theory without anisotropy: their band is 3.5 meV wide, and long waves travel at 1.7 km/s in the fastest direction and 0.29 in the slowest.", "In our tests this response put near neighbours' couplings up to about 4 meV too far in favour of the order that it started from. With couplings as weak as these, that can decide whether the order is stable, and raise its temperature and its magnons' energies and speeds.", "The remaining notes are on the crystal's structure and ground state.", "The ground state's moments on protactinium are the spins alone, without the orbital moments that spin–orbit coupling brings. The real moments on protactinium, and their order, may be quite different, or they may vanish."]}, "run_times": {"this_property": ["r²SCAN single point (12 atoms, 36 k-points, spin-polarised, light settings): 91 s on 4 vCPUs (Intel Xeon).", "r²SCAN single point with exchange couplings (12 atoms, 84 k-points, spin-polarised): 5.5 min on 32 vCPUs (Intel Xeon).", "UppASD, classical Heisenberg Monte Carlo temperature scan with the model's ground state and spin waves (2 spins and 60 couplings per cell, supercells of some thousands of spins): 30 s on 16 vCPUs (AMD EPYC).", "Together these used 3.2 vCPU-hours."]}}